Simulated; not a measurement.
{"material": "amorphous Si₄₂Mg₃₂Ta₂₆ oxide", "family": "silicate, aluminate and oxynitride glasses", "design": {"Al": 0, "Mg": 32, "Sr": 0, "La": 0, "Y": 0, "Sc": 0, "Ta": 26, "Ti": 0, "nitrogen": 0}, "nominal_atomic_percent": {"Si": 14.95, "Mg": 11.39, "Ta": 9.25, "O": 64.41}, "method": "One small cell of this glass, which a learned potential quenched from the melt. r²SCAN in the DFT code relaxed the atoms without spin, in a cell whose volume the potential had set, and HSE06 was run on the result. A gap lies between a cell's highest filled and lowest empty levels at Γ, so tail and defect states count. The formation energy is from the elements' crystals and O₂ and N₂ molecules, with no correction. The quench is many orders of magnitude faster than any real melt's, and the glass has no hydrogen or pores, so a deposited film may be denser or lighter. This composition may crystallise or unmix when it is really melted.", "check_against_measurements": "None of these values has been checked against measurements.", "atoms_in_the_cell": {"Mg": 9, "O": 53, "Si": 12, "Ta": 8}, "shows_crystalline_order": false, "formation_energy_ev_per_atom": -2.919, "r2scan_gap_ev": 3.555, "hse06_gap_ev": 4.704, "relaxation": {"converged": true, "steps": 8, "energy_change_ev": -0.202, "largest_force_left_ev_per_angstrom": 0.046}, "structure_from_the_learned_potential": {"cubic_cell_side_angstrom": 10.393, "positions_angstrom": {"Mg": [[6.725, 4.193, 5.671], [6.371, 8.77, 6.728], [0.767, 5.112, 5.504], [6.555, 0.353, 9.727], [3.078, 6.203, 3.632], [0.364, 5.737, 1.957], [8.519, 2.53, 4.056], [3.591, 4.465, 5.912], [4.943, 1.73, 2.073]], "O": [[4.751, 5.317, 4.491], [0.949, 3.665, 2.354], [9.899, 8.53, 10.104], [9.88, 4.232, 0.48], [3.872, 5.208, 2.027], [1.008, 9.37, 3.261], [5.53, 3.527, 1.39], [6.662, 3.462, 3.809], [5.021, 5.704, 9.998], [2.325, 4.187, 4.423], [6.539, 1.928, 8.376], [0.101, 8.495, 7.296], [6.976, 6.098, 2.608], [7.909, 5.202, 9.375], [8.397, 0.169, 9.056], [5.227, 8.995, 5.25], [5.184, 3.657, 6.715], [7.762, 5.778, 5.233], [8.43, 9.519, 1.68], [7.529, 0.483, 3.723], [7.352, 7.86, 10.392], [1.41, 0.006, 9.191], [9.055, 2.314, 2.214], [10.144, 5.942, 3.925], [8.48, 8.465, 4.471], [0.013, 5.32, 8.577], [4.422, 3.203, 9.162], [9.074, 2.996, 8.666], [2.109, 6.828, 5.424], [7.944, 2.639, 6.024], [9.813, 0.409, 4.697], [6.046, 8.952, 2.735], [1.738, 9.821, 5.658], [3.556, 8.31, 3.337], [10.301, 3.359, 4.802], [5.734, 9.647, 8.341], [2.268, 4.819, 9.893], [7.794, 10.224, 6.339], [2.061, 6.932, 8.248], [1.632, 1.532, 3.903], [0.686, 1.762, 0.523], [4.368, 0.458, 3.382], [10.1, 0.881, 7.337], [6.385, 0.713, 1.226], [3.272, 2.32, 1.016], [6.456, 7.017, 7.623], [2.463, 9.561, 1.25], [3.308, 9.109, 7.6], [9.227, 7.019, 1.774], [3.954, 0.397, 9.688], [2.035, 4.577, 7.126], [1.79, 7.012, 2.197], [4.226, 1.261, 7.307]], "Si": [[5.096, 2.54, 7.86], [1.658, 5.381, 8.466], [7.069, 10.136, 2.304], [8.395, 10.039, 4.854], [0.999, 0.115, 4.417], [1.216, 3.114, 3.905], [10.249, 2.862, 1.372], [2.16, 8.535, 2.483], [8.758, 8.208, 0.797], [4.796, 9.367, 3.777], [9.326, 4.416, 9.338], [4.264, 10.253, 8.161]], "Ta": [[5.677, 4.782, 2.901], [1.92, 8.165, 6.718], [8.374, 1.639, 7.509], [6.566, 6.494, 9.335], [3.906, 4.189, 0.316], [2.349, 0.749, 0.294], [10.128, 9.793, 8.625], [8.443, 6.677, 3.807]]}}, "structure_relaxed_by_dft": {"cubic_cell_side_angstrom": 10.393, "positions_angstrom": {"Mg": [[6.713, 4.199, 5.69], [6.345, 8.8, 6.748], [0.747, 5.114, 5.509], [6.646, 0.372, 9.734], [3.064, 6.209, 3.634], [0.338, 5.752, 1.971], [8.5, 2.493, 4.059], [3.591, 4.407, 5.903], [4.965, 1.709, 2.069]], "O": [[4.741, 5.321, 4.501], [0.923, 3.695, 2.348], [9.872, 8.52, 10.065], [9.881, 4.225, 0.453], [3.852, 5.173, 2.039], [0.989, 9.38, 3.259], [5.538, 3.51, 1.403], [6.606, 3.429, 3.842], [5.044, 5.678, 10.012], [2.285, 4.206, 4.422], [6.588, 1.929, 8.376], [0.117, 8.485, 7.273], [6.981, 6.032, 2.607], [7.931, 5.193, 9.335], [8.439, 0.172, 9.023], [5.238, 8.948, 5.247], [5.2, 3.685, 6.766], [7.733, 5.791, 5.229], [8.433, 9.494, 1.672], [7.507, 0.454, 3.725], [7.339, 7.856, 10.382], [1.388, 0.029, 9.203], [9.0, 2.391, 2.216], [10.097, 5.943, 3.926], [8.486, 8.463, 4.517], [0.045, 5.362, 8.564], [4.463, 3.168, 9.203], [9.146, 3.027, 8.591], [2.059, 6.869, 5.418], [7.943, 2.647, 6.018], [9.794, 0.427, 4.697], [6.076, 8.893, 2.751], [1.747, 9.838, 5.632], [3.545, 8.314, 3.345], [10.265, 3.379, 4.785], [5.742, 9.667, 8.398], [2.318, 4.819, 9.853], [7.782, 10.246, 6.345], [2.1, 6.942, 8.204], [1.593, 1.551, 3.87], [0.644, 1.731, 0.591], [4.42, 0.439, 3.37], [10.113, 0.87, 7.315], [6.39, 0.675, 1.227], [3.25, 2.324, 1.04], [6.414, 7.028, 7.656], [2.46, 9.579, 1.272], [3.388, 9.113, 7.539], [9.198, 6.989, 1.756], [3.87, 0.413, 9.669], [2.035, 4.578, 7.105], [1.762, 7.027, 2.213], [4.283, 1.271, 7.307]], "Si": [[5.141, 2.536, 7.886], [1.694, 5.401, 8.446], [7.07, 10.095, 2.307], [8.384, 10.037, 4.863], [0.979, 0.132, 4.407], [1.183, 3.133, 3.9], [10.221, 2.879, 1.385], [2.151, 8.545, 2.503], [8.757, 8.185, 0.784], [4.818, 9.342, 3.777], [9.363, 4.429, 9.311], [4.276, 10.274, 8.173]], "Ta": [[5.675, 4.752, 2.932], [1.952, 8.205, 6.705], [8.405, 1.642, 7.488], [6.585, 6.477, 9.344], [3.932, 4.182, 0.347], [2.316, 0.771, 0.328], [10.151, 9.789, 8.6], [8.413, 6.692, 3.817]]}}, "run_times": ["a learned potential's quench at 7 K/ps in LAMMPS, 4 melts to a run, 4 runs (396 to 400 atoms): 4,002 to 4,063 s each on 4 vCPUs (AMD EPYC).", "a learned potential's quench of 6 small cells in LAMMPS (82 atoms): 233 s on 4 vCPUs (AMD EPYC).", "r²SCAN relaxation, 6 runs (80 to 82 atoms): 35 to 216 s each on 16 vCPUs (AMD EPYC, Intel Xeon).", "r²SCAN single point, 6 runs (80 to 82 atoms): 6 to 12 s each on 16 vCPUs (AMD EPYC, Intel Xeon).", "HSE06 single point, 6 runs (80 to 82 atoms): 13 to 21 s each on 16 vCPUs (AMD EPYC)."]}